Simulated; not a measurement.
{"material": "Pnnm CaBr₂(010) on Fm-3m PbTe(100)", "family": "junctions of semiconductors and insulators", "design": {"substrate": "PbTe", "film": "CaBr2", "fit": 1}, "method": "One abrupt interface between two stoichiometric slabs in vacuum, at 0 K, with the film strained to the substrate. Indices are on the axes of each space group's standard setting. Each crystal was relaxed beforehand in r²SCAN+rVV10 in VASP. The learned potential PET-MAD ranked its faces and endings, and with D3 chose the arrangement, and but for magnetic metals and some other magnets set the film's thinning and inner displacements and each slab's far face, which DFT holds as they are. r²SCAN+rVV10 in our DFT code (PAW, 480 eV, dipole correction) relaxed up to 6 Å on each side of the interface, and the same atoms of each slab alone, for up to three pairs of endings. The values are those of the pair with the highest work of separation less the cost of its two cuts, which is the potential's less what the bare slabs gain in DFT. Band edges are those of the unstrained bulk crystals in HSE06, plus any spin–orbit shift, lined up by the atoms' potentials in each slab's middle, and followed to the interface along any field there. The spin–orbit shifts of PbTe are HSE06's own, on that build. They're how far the whole zone's edges move, against the mean potential, when the coupling is turned on. The spin–orbit shifts of CaBr₂ are from r²SCAN in VASP.", "check_against_measurements": {"summary": "The valence offsets were compared with published measurements on 103 pairs, whatever face was measured, and the conduction offsets on 40, many of them derived from measured gaps. They were 0.91 and 0.93 eV off (root mean square). Half of the valence offsets were within 0.38 eV, but 19 missed by over 1 eV, and the worst by 3.9 eV. Sorted afterwards, those with a face that is said to be made neutral by a partly filled plane, or with a warning of a field, did no better than predicting no change, and those with a gap of over 6 eV were about 1.2 eV off. The work and the dipole are unchecked. About a fifth of the library was added after this comparison: most of its magnets, ordered alloys and semimetals, every crystal of over 24 atoms, and those with Pr, Nd or a noble gas.", "properties": {"valence offset": {"bar": "missed, with a mean error in a change of 0.92 eV, against a bar of 0.35 and 1.76 for predicting no change", "least_change_taken_as_resolved": "0.95 eV"}, "conduction offset": {"bar": "missed, with a mean error in a change of 0.70 eV, against a bar of 0.35 and 1.42 for predicting no change", "least_change_taken_as_resolved": "0.95 eV"}}}, "known_limit": "Our DFT code often warns that a k-mesh, which is shifted off Γ, lacks the crystal's symmetry. For 107 bulk crystals with that warning, the HSE06 gaps were within 0.1 eV of VASP's. Its effect on the slabs is untested.", "warnings": ["Nothing tests how far the two crystals would react in time, or whether this interface could be grown. Other faces, endings or oxygen contents can give very different values."], "caution": "Some of these results are doubtful; see the notes after them.", "substrate": {"formula": "PbTe", "space_group": "Fm-3m", "lattice_lengths_A": [6.508, 6.508, 6.508], "face": "(100)", "cells_in_the_ending": 1, "outer_planes_before_relaxing": "PbTe, PbTe at 3.3 Å", "on_the_relaxed_bare_face": "each element's outermost atom lies at a depth of 0.0 Å for Te and 0.2 Å for Pb", "hse06_gap_eV": 0.2, "r2scan_rvv10_gap_without_spin_orbit_coupling_eV": 1.03, "spin_orbit_coupling_included": true, "bare_ionisation_energy_eV": 4.7, "bare_electron_affinity_eV": 4.5}, "film": {"formula": "CaBr2", "space_group": "Pnnm", "lattice_lengths_A": [6.596, 6.896, 4.333], "face": "(010)", "cells_in_the_ending": 1, "outer_planes_before_relaxing": "Br, Ca at 1.2 Å, Br at 2.4 Å", "on_the_relaxed_bare_face": "each element's outermost atom lies at a depth of 0.0 Å for Br and 1.3 Å for Ca", "note": "The lattice lengths are the unstrained crystal's, and the bare levels the strained film's.", "hse06_gap_eV": 5.89, "r2scan_rvv10_gap_without_spin_orbit_coupling_eV": 5.06, "spin_orbit_coupling_included": true, "bare_ionisation_energy_eV": 8.05, "bare_electron_affinity_eV": 2.17}, "fit": "3 cells of CaBr₂(010) on 4 of PbTe(100), with [100] along [001], in 84.7 Å² and 110 atoms; the film is strained by +0.1% and −1.3% in the plane and +0.8% along its normal", "values": {"valence_offset_eV": -3.28, "conduction_offset_eV": 2.41, "work_of_separation_J_per_m2": 0.18, "shortest_distance_across_A": 3.41, "interface_dipole_eV": 0.07, "alignment": "straddling (type I), with the lower conduction edge in PbTe and the higher valence edge in PbTe"}, "standard_errors": {}, "definitions": {"valence_offset_eV": "The film's valence edge less the substrate's.", "conduction_offset_eV": "The film's conduction edge less the substrate's.", "work_of_separation_J_per_m2": "The energy to part the interface into two relaxed slabs, with the film still strained.", "shortest_distance_across_A": "The shortest distance between an atom of the substrate and one of the film.", "interface_dipole_eV": "How far joining raises the film's levels against the substrate's, from where a common vacuum level puts them."}, "search": ["the learned potential PET-MAD, with D3's dispersion, relaxed 32 placings, and has a work of separation of 0.21 J/m² for this one", "PbTe ends, before relaxing and in one cell of its face, in PbTe, PbTe at 3.3 Å", "CaBr₂ ends, before relaxing and in one cell of its face, in Br, Ca at 1.2 Å, Br at 2.4 Å"], "other_endings": [], "bonding": "shortest distance across 3.41 Å (Br–Pb, the film's atom first); contacts within 1.17 times their covalent radii and 0.7 Å of both atoms' shortest: none", "structure": {"cell_A": [[4.602, 4.602, 0.0], [-9.203, 9.203, 0.0], [0.0, 0.0, 56.0]], "symbols": "Pb Te Pb Te Pb Te Pb Te Pb Te Pb Te Pb Te Pb Te Pb Te Pb Te Pb Te Pb Te Pb Te Pb Te Pb Te Pb Te Pb Te Pb Te Pb Te Pb Te Pb Te Pb Te Pb Te Pb Te Pb Te Pb Te Pb Te Pb Te Br Ca Br Br Ca Br Br Ca Br Br Ca Br Br Ca Br Br Ca Br Br Ca Br Br Ca Br Br Ca Br Br Ca Br Br Ca Br Br Ca Br Br Ca Br Br Ca Br Br Ca Br Br Ca Br Br Ca Br Br Ca Br", "substrate_atoms": 56, "positions_from_the_learned_potential_A": [[-4.61, 4.61, 6.95], [-2.31, 6.9, 6.8], [-2.3, 6.9, 9.92], [-0.0, 9.2, 10.02], [-4.6, 4.6, 13.31], [-2.3, 6.9, 13.31], [-2.3, 6.9, 16.57], [-4.6, 4.6, 16.57], [-4.6, 4.6, 19.82], [-2.3, 6.9, 19.82], [-2.27, 6.93, 23.21], [-4.59, 4.61, 23.05], [-4.57, 4.63, 26.17], [-2.25, 6.96, 26.3], [-4.61, 9.21, 6.95], [-2.31, 11.51, 6.8], [-6.9, 6.9, 9.92], [-4.6, 9.2, 10.02], [-4.6, 9.2, 13.31], [-2.3, 11.5, 13.31], [-2.3, 11.5, 16.57], [-4.6, 9.2, 16.57], [-4.6, 9.2, 19.82], [-2.3, 11.5, 19.82], [-2.32, 11.46, 23.19], [-4.64, 9.18, 23.13], [-4.66, 9.12, 26.22], [-2.34, 11.44, 26.27], [-0.01, 0.01, 6.95], [2.3, 2.3, 6.8], [-6.9, 11.5, 9.92], [-4.6, 13.8, 10.02], [0.0, 0.0, 13.31], [2.3, 2.3, 13.31], [2.3, 2.3, 16.57], [0.0, 0.0, 16.57], [0.0, 0.0, 19.82], [2.3, 2.3, 19.82], [-6.89, 11.51, 23.27], [0.0, 0.0, 23.16], [-9.15, 9.25, 26.24], [2.33, 2.34, 26.38], [-0.01, 4.61, 6.95], [2.3, 6.9, 6.8], [-2.3, 2.3, 9.92], [-0.0, 4.6, 10.02], [0.0, 4.6, 13.31], [2.3, 6.9, 13.31], [2.3, 6.9, 16.57], [0.0, 4.6, 16.57], [0.0, 4.6, 19.82], [2.3, 6.9, 19.82], [2.26, 6.88, 23.19], [-0.03, 4.57, 23.13], [-0.05, 4.52, 26.23], [2.22, 6.86, 26.28], [0.04, 6.25, 49.2], [-2.33, 6.95, 47.87], [-2.03, 4.18, 46.91], [-1.21, 8.06, 45.51], [1.47, 7.67, 44.49], [-3.62, 5.65, 43.3], [0.21, 6.42, 42.23], [-2.37, 6.91, 41.02], [-1.88, 4.34, 39.82], [-1.11, 8.17, 38.75], [1.47, 7.68, 37.55], [-3.62, 5.65, 36.34], [0.21, 6.42, 35.28], [-2.37, 6.91, 34.12], [-1.98, 4.25, 33.03], [-1.31, 7.97, 31.61], [1.5, 7.65, 30.75], [-3.89, 5.38, 29.33], [-3.03, 9.32, 49.2], [-5.4, 10.02, 47.87], [-5.1, 7.25, 46.91], [-4.28, 11.13, 45.51], [-1.6, 10.74, 44.49], [-6.69, 8.72, 43.3], [-2.86, 9.49, 42.23], [-5.44, 9.98, 41.02], [-4.95, 7.4, 39.82], [-4.18, 11.24, 38.75], [-1.6, 10.75, 37.55], [-6.69, 8.72, 36.34], [-2.86, 9.49, 35.28], [-5.43, 9.97, 34.13], [-5.03, 7.3, 33.02], [-4.39, 11.02, 31.62], [-1.63, 10.77, 30.74], [-6.83, 8.68, 29.56], [3.11, 3.18, 49.2], [0.73, 3.88, 47.87], [1.03, 1.11, 46.91], [1.85, 5.0, 45.51], [4.53, 4.61, 44.49], [-0.56, 2.58, 43.3], [3.28, 3.35, 42.23], [0.7, 3.84, 41.02], [1.19, 1.27, 39.82], [1.96, 5.1, 38.75], [4.53, 4.61, 37.55], [-0.56, 2.58, 36.34], [3.28, 3.35, 35.28], [0.69, 3.84, 34.13], [1.09, 1.16, 33.14], [1.74, 4.9, 31.62], [4.54, 4.62, 30.87], [-0.58, 2.47, 29.58]], "relaxed_positions_A": [[-4.61, 4.61, 6.95], [-2.31, 6.9, 6.8], [-2.3, 6.9, 9.92], [-0.0, 9.2, 10.02], [-4.6, 4.6, 13.31], [-2.3, 6.9, 13.31], [-2.3, 6.9, 16.57], [-4.6, 4.6, 16.57], [-4.6, 4.6, 19.82], [-2.3, 6.9, 19.82], [-2.28, 6.92, 23.18], [-4.59, 4.61, 23.06], [-4.56, 4.64, 26.16], [-2.26, 6.94, 26.27], [-4.61, 9.21, 6.95], [-2.31, 11.51, 6.8], [-6.9, 6.9, 9.92], [-4.6, 9.2, 10.02], [-4.6, 9.2, 13.31], [-2.3, 11.5, 13.31], [-2.3, 11.5, 16.57], [-4.6, 9.2, 16.57], [-4.6, 9.2, 19.82], [-2.3, 11.5, 19.82], [-2.34, 11.44, 23.18], [-4.64, 9.17, 23.12], [-4.68, 9.12, 26.21], [-2.36, 11.42, 26.32], [-0.01, 0.01, 6.95], [2.3, 2.3, 6.8], [-6.9, 11.5, 9.92], [-4.6, 13.8, 10.02], [0.0, 0.0, 13.31], [2.3, 2.3, 13.31], [2.3, 2.3, 16.57], [0.0, 0.0, 16.57], [0.0, 0.0, 19.82], [2.3, 2.3, 19.82], [-6.89, 11.51, 23.22], [-0.0, -0.0, 23.15], [-9.15, 9.24, 26.22], [2.31, 2.31, 26.35], [-0.01, 4.61, 6.95], [2.3, 6.9, 6.8], [-2.3, 2.3, 9.92], [-0.0, 4.6, 10.02], [0.0, 4.6, 13.31], [2.3, 6.9, 13.31], [2.3, 6.9, 16.57], [0.0, 4.6, 16.57], [0.0, 4.6, 19.82], [2.3, 6.9, 19.82], [2.24, 6.86, 23.18], [-0.04, 4.56, 23.13], [-0.07, 4.52, 26.21], [2.21, 6.85, 26.31], [0.02, 6.24, 49.17], [-2.35, 6.93, 47.84], [-2.05, 4.17, 46.87], [-1.23, 8.05, 45.48], [1.45, 7.66, 44.46], [-3.64, 5.64, 43.26], [0.19, 6.41, 42.2], [-2.39, 6.9, 40.99], [-1.9, 4.32, 39.79], [-1.13, 8.15, 38.72], [1.45, 7.66, 37.51], [-3.64, 5.64, 36.31], [0.19, 6.41, 35.24], [-2.39, 6.89, 34.03], [-2.01, 4.22, 33.0], [-1.29, 7.99, 31.59], [1.51, 7.66, 30.64], [-3.81, 5.47, 29.38], [-3.05, 9.3, 49.17], [-5.42, 10.0, 47.84], [-5.12, 7.23, 46.87], [-4.3, 11.12, 45.48], [-1.62, 10.73, 44.46], [-6.71, 8.7, 43.26], [-2.88, 9.47, 42.2], [-5.46, 9.96, 40.99], [-4.97, 7.39, 39.79], [-4.2, 11.22, 38.72], [-1.62, 10.73, 37.51], [-6.71, 8.7, 36.31], [-2.88, 9.47, 35.24], [-5.45, 9.95, 34.05], [-5.06, 7.27, 32.99], [-4.35, 11.07, 31.62], [-1.63, 10.79, 30.63], [-6.74, 8.78, 29.61], [3.09, 3.17, 49.17], [0.71, 3.87, 47.84], [1.02, 1.1, 46.87], [1.83, 4.98, 45.48], [4.52, 4.59, 44.46], [-0.58, 2.57, 43.26], [3.26, 3.34, 42.2], [0.68, 3.83, 40.99], [1.17, 1.25, 39.79], [1.94, 5.09, 38.72], [4.52, 4.59, 37.51], [-0.58, 2.57, 36.31], [3.26, 3.34, 35.24], [0.67, 3.83, 34.05], [1.05, 1.13, 33.13], [1.79, 4.93, 31.62], [4.57, 4.65, 30.78], [-0.5, 2.56, 29.62]], "largest_force_eV_per_A": 0.075}, "notes_on_the_results": {"warnings": ["Spin–orbit coupling may close or invert PbTe's gap, so its edges may be out by a few tenths of an eV.", "The comparison with measurements had no search of the whole zone, and took every spin–orbit shift from r²SCAN, so it doesn't test how the edges of PbTe are found here."]}, "run_times": ["structure search with the learned potential PET-MAD and D3 (110 atoms): 86 s on 16 vCPUs (AMD EPYC).", "r²SCAN+rVV10 potentials and edges of a bulk crystal in our DFT code, 2 runs (2 to 6 atoms): 4 to 8 s each on 16 vCPUs (AMD EPYC, Intel Xeon).", "HSE06 band edges of a bulk crystal in our DFT code, 2 runs (2 to 6 atoms): 7 s each on 16 vCPUs (AMD EPYC).", "r²SCAN+rVV10 relaxation of a slab in our DFT code, 3 runs (54 to 110 atoms): 40 to 535 s each on 16 vCPUs (AMD EPYC, Intel Xeon).", "r²SCAN+rVV10 single point of a slab in our DFT code, 3 runs (54 to 110 atoms): 23 to 251 s each on 16 vCPUs (AMD EPYC, Intel Xeon).", "HSE06 band edges of PbTe, at listed points and over the zone, in our DFT code (2 atoms): 8 s on 16 vCPUs (AMD EPYC).", "HSE06 band edges of PbTe over the zone, without and with spin–orbit coupling, each started from r²SCAN, in our DFT code (2 atoms): 23 s on 16 vCPUs (Intel Xeon).", "HSE06 band edges of CaBr₂, at listed points and over the zone, in our DFT code (6 atoms): 12 s on 16 vCPUs (AMD EPYC)."]}